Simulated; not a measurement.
{"property": "local vibrational modes of a defect", "host": "tetragonal SrTiO₃", "formula": "SrTiO3", "defect": "a vacancy of O paired with an interstitial H", "symbol": "v_O–H_i", "charge": "+1", "space_group_of_the_host": "I4/mcm", "series": ["Local modes of an interstitial H paired with another defect, in tetragonal SrTiO₃", "Local modes of v_O–H_i in tetragonal SrTiO₃, by charge", "Local modes of v_O–H_i(+1) across hosts"], "method": "Every value is calculated by DFT, and not measured, in the plane-wave PAW program VASP 6.6.1, and is in the meta-GGA r²SCAN unless it's under another method's name. The cell has 130 sites, on the lattice of r²SCAN in our DFT code, with one mean-value k-point, a cutoff of 500 eV and the PAW files H_GW, O_GW_new, Sr_sv_GW and Ti_sv_GW. Its charge has a uniform background, and its forces no correction for that. Each run began with a rough one in PBEsol, from neutral atoms, whose mismatch in charge can set off a BRMIX warning there. The form and spin that it starts from were the lowest at this charge in HSE06, in a search of many sites, shapes and spins in our DFT code, on an earlier build, in which this charge is stable for some Fermi levels. That leaves out states whose carrier spreads into the host's bands. Such a search misses a lower form in about 4% of cases. r²SCAN relaxed that start, and moved the light atom (H#1) by ±0.02 Å along three axes. The other force constants began as the perfect supercell's in r²SCAN, with guessed springs for new bonds. Those that a local mode needs were then calculated, by further moves along it, until at least 95% of it lay along calculated moves. That analysis is by our own code. To compare methods, r²SCAN, the screened hybrid HSE06 and the GGAs PBEsol and RPBE were each set to relax the defect in a cell of 70 sites with one k-point, and to move it there along the highest of those modes, up to three (only the highest of a degenerate set), allowing for a small change in their shape. All keep that one lattice. Each method's own would change its values. A stretch's anharmonic levels solve Schrödinger's equation on r²SCAN's curve along that mode alone. That leaves out its coupling to bends, rotation and the neighbours' own motion, which matters most for H between two atoms or in a strong hydrogen bond. There is no dispersion term, spin–orbit coupling, temperature or zero-point expansion of the lattice.", "lab_check": "For modes of H, r²SCAN passed a check against 43 measured lines, mostly stretches, in Si, Ge, III–V and II–VI compounds and oxides. Taking the anharmonic fundamental where one is given, it was 3.3% off on average and 12% at worst, and its changes between defects in one host were 15% off, with the right sign in all 61 that were over 3%. Ten of those stretches have only a harmonic value, which was 5% too high on average. With the same anharmonic shifts, HSE06 was about 4% off (mostly too high), PBEsol 6% (mostly too low) and RPBE 3%. Over both H and heavier atoms, 45 isotope shifts were 4.6% off. Most of the measured lines were read in abstracts, reviews and tables, and no mode in a gap of the host's bands was among them.", "known_error": "Most defects' modes in such crystals differ by under 3% between this cell and a smaller one. But among those for which the smaller was given up, as here, they differed by up to 15%, and no cell larger than this one was tried. Harder PAW files at 950 eV changed 115 defects' modes by 0.5% on average and 7% at most. Moving every atom changed three defects' by at most 0.2%. A mode near a band's edge can count as local in one cell and not in another, and one can be missed if it's weakly localised, above all in a gap, or if it lies mostly on a displaced neighbour. Under 1,000 cm⁻¹ HSE06's values, which come from its forces, are now and then rough. ", "definitions": "A local mode here lies outside the perfect crystal's phonon bands (over 1% above their top, or in a gap and 2.5% clear of them), and has at least 30% of its kinetic energy on the light atoms and their neighbours. The defect's other atoms may have modes of their own, which are given apart, and only where they were calculated and lie over 2% above the bands. The point group is that of the atoms within about 3 Å of the defect, to 0.05 Å. Modes that it makes degenerate are given as one, at their mean, since the cell's shape and its k-points can split them, and can lower the point group too. Wavenumbers are harmonic unless they're called anharmonic, and are for each element's commonest isotope. Whether a mode shows in infrared absorption or Raman scattering isn't calculated. A light atom's force constants and own wavenumbers are with every other atom held, along its three principal axes, and aren't lines of a spectrum. Its quartiles are those of the wavenumbers among which its kinetic energy along that axis is shared once all atoms move. Inside the host's bands these are rough, since they rest mostly on the perfect crystal's force constants, and are no sharp lines. A small v is a vacancy.", "notes": ["In r²SCAN the perfect supercell has unstable modes, down to 100i cm⁻¹, so the host may itself distort about the defect.", "In the search the H simply filled the vacancy's site, so this is substitutional H.", "A smaller cell, of 70 sites, was tried first and given up. A light atom's bond came out 0.9% off the search's."], "structure_in_r²SCAN": {"shape": "One H lies on a 6-fold site of O, with 2 Ti at 2.05 to 2.06 Å.", "point_group": "Cs, but within 0.15 Å of C2v", "atoms_Å": {"H#1": "0.000 0.000 0.000", "Ti#2": "-1.548 -1.345 0.003", "Ti#3": "1.353 1.556 0.001", "Sr#4": "1.307 -1.297 1.966", "Sr#5": "1.322 -1.299 -1.966"}, "largest_force_left_eV/Å": 0.007}, "electrons_in_r²SCAN": {"net_spin_μB": 0, "least_gap_within_one_spin_at_the_k_point_eV": 2.66, "energies_of_other_net_spins_above_it_unrelaxed_with_70_sites_and_one_k_point_eV": {"2 μB": 2.68}}, "top_of_the_host's_phonon_bands_in_r²SCAN": "837 cm⁻¹, from the force constants of a perfect cell of 130 sites. Those lack the long-range field of the longest longitudinal optical waves, which may lie higher, or in a gap. Without that field a gap among the optical bands can also close, and a mode in it then isn't listed.", "local_modes": [{"r²SCAN_wavenumber_cm⁻¹": 1269, "degeneracy": 1, "lies": "52% above the host's phonon bands", "shares_of_its_kinetic_energy": {"H#1": 0.94}, "moves_for_a_longest_of_1": {"H#1": "0.71 0.71 -0.01"}, "changes_of_bonds_with_those_moves": {"H#1–Ti#2": 0.99, "H#1–Ti#3": -0.99}, "direction_of_H#1's_move": "90° from the c axis", "isotopes_in_r²SCAN": [{"change": "D in place of H at H#1", "wavenumber_cm⁻¹": 937, "shift_cm⁻¹": -332.1, "ratio_of_H's_to_D's": 1.354}], "anharmonic_in_r²SCAN": {"fundamental_cm⁻¹": "not given, as the stretch pulls on the neighbours too hard for one coordinate to describe it, which makes its harmonic value rough too", "change_in_Ti#2–H#1_in_Å_and_energy_in_eV": ["-0.399 0.604", "-0.199 0.133", "0.000 0.000", "0.199 0.132", "0.399 0.594"]}, "by_method_with_70_sites_and_one_k_point_cm⁻¹": {"r²SCAN": 1263, "HSE06": 1249, "PBEsol": 1225, "RPBE": 1284}, "methods'_range_as_%_of_their_mean": 4.7}, {"r²SCAN_wavenumber_cm⁻¹": 871, "degeneracy": 1, "lies": "4% above the host's phonon bands, but so near them that the longest longitudinal optical waves, which the cell lacks, may reach it", "motion": "H#1 moves across its bonds to Ti#2 and Ti#3: a bend, or wag.", "shares_of_its_kinetic_energy": {"H#1": 0.94}, "moves_for_a_longest_of_1": {"H#1": "-0.13 0.13 -0.98"}, "changes_of_bonds_with_those_moves": {"H#1–Sr#4": 0.84, "H#1–Sr#5": -0.59}, "direction_of_H#1's_move": "11° from the c axis", "isotopes_in_r²SCAN": [{"change": "D in place of H at H#1", "no_value": "It then mixes with other modes, or no longer counts as local."}], "by_method_with_70_sites_and_one_k_point_cm⁻¹": {"r²SCAN": 858, "HSE06": 862, "PBEsol": 810, "RPBE": 859}, "methods'_range_as_%_of_their_mean": 6.1}, {"r²SCAN_wavenumber_cm⁻¹": 865, "degeneracy": 1, "lies": "3% above the host's phonon bands, but so near them that the longest longitudinal optical waves, which the cell lacks, may reach it", "motion": "H#1 moves across its bonds to Ti#2 and Ti#3: a bend, or wag.", "shares_of_its_kinetic_energy": {"H#1": 0.93}, "moves_for_a_longest_of_1": {"H#1": "-0.69 0.70 0.19"}, "changes_of_bonds_with_those_moves": {"H#1–Sr#4": 0.54, "H#1–Sr#5": 0.81}, "direction_of_H#1's_move": "79° from the c axis", "isotopes_in_r²SCAN": [{"change": "D in place of H at H#1", "no_value": "It then mixes with other modes, or no longer counts as local."}], "by_method_with_70_sites_and_one_k_point_cm⁻¹": {"r²SCAN": 867, "HSE06": 877, "PBEsol": 820, "RPBE": 842}, "methods'_range_as_%_of_their_mean": 6.8}], "light_atoms_in_r²SCAN": [{"atom": "H#1", "neighbours_Å": {"Ti#2": 2.05, "Ti#3": 2.062, "Sr#4": 2.693, "Sr#5": 2.702}, "principal_axes": [{"axis": "-0.71 -0.71 0.01", "force_constant_eV/Å²": 5.71, "own_wavenumber_cm⁻¹": 1242, "quartiles_cm⁻¹": [1270, 1270, 1270]}, {"axis": "0.13 -0.12 0.98", "force_constant_eV/Å²": 2.69, "own_wavenumber_cm⁻¹": 851, "quartiles_cm⁻¹": [870, 870, 870]}, {"axis": "-0.70 0.70 0.17", "force_constant_eV/Å²": 2.65, "own_wavenumber_cm⁻¹": 845, "quartiles_cm⁻¹": [860, 860, 860]}], "harmonic_zero_point_energy_saved_by_D_meV": 53}], "bonds_by_method_with_70_sites_and_one_k_point_Å": {"mean from H#1 to Ti#2 and Ti#3": {"r²SCAN": 2.052, "HSE06": 2.063, "PBEsol": 2.063, "RPBE": 2.045}}, "host_crystal": {"primitive_cell_Å": ["-5.5178 0.0000 0.0000", "0.0000 -5.5178 0.0000", "2.7589 2.7589 3.9129"], "supercell_matrices": {"130 sites": [[-2, 1, 0], [-1, -1, 1], [2, 1, 3]], "70 sites": [[0, -1, 1], [2, 0, 1], [1, 2, 2]]}}, "run_times": ["r²SCAN relaxation, force constants and local modes, in VASP, in the small cell (70 atoms): 4,497 s on 16 vCPUs (AMD EPYC).", "r²SCAN relaxation, force constants and local modes, in VASP, in the main cell (130 atoms): 12,186 s on 16 vCPUs (AMD EPYC).", "r²SCAN relaxation and displacements, in VASP, in the small cell (70 atoms): 3,239 s on 16 vCPUs (AMD EPYC).", "HSE06 relaxation and displacements, in VASP, in the small cell (70 atoms): 4,985 s on 32 vCPUs (AMD EPYC).", "PBEsol relaxation and displacements, in VASP, in the small cell (70 atoms): 1,467 s on 16 vCPUs (AMD EPYC).", "RPBE relaxation and displacements, in VASP, in the small cell (70 atoms): 1,686 s on 16 vCPUs (AMD EPYC).", "r²SCAN single point at another spin, in VASP, in the small cell (70 atoms): 180 s on 16 vCPUs (AMD EPYC)."]}